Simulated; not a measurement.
{"title": "I dissolved in Ni₃Al, between its sites and at its vacancies", "series": ["I in intermetallic compounds, at vacancies", "I in intermetallic compounds, between the sites", "Light impurities in Ni₃Al, at Al vacancies", "Light impurities in Ni₃Al, at Ni vacancies", "Light impurities in Ni₃Al, between the sites"], "method": "Plane-wave PAW DFT in VASP 6.6.1, in a neutral periodic cell of the ideal crystal, of fixed size, with no spin–orbit coupling. The supercells have no spin, though PBEsol tested the guest's main structures for a moment. The learned potentials PET-MAD-S 1.6 and PET-OMat-S 1.0 proposed structures and shaped the optimiser's steps, and give none of the values. r²SCAN relaxed them with quicker settings: a coarse 2×2×2 k-mesh, a smearing of 0.2 eV, a cutoff of 400 eV, and softer PAW datasets, some with fewer semicore shells. Those also gave the guest's force constants, by central differences with the host held still. Its final energies are single points at 500 eV, with the recommended or harder datasets, on a 6×6×6 mesh in the coarse mesh's density (Harris's energy), extrapolated from a smearing of 0.1 eV to none. For those each structure was given any symmetry that it had within 0.1 Å, and stretched to those datasets' lattice, which was relaxed at 800 eV. r²SCAN+rVV10, PBEsol and RPBE gave single points at those structures on the coarse mesh, stretched to each one's own lattice (for r²SCAN+rVV10 only to first order, by the pressure), and take r²SCAN's correction for the mesh and its force constants. Each relaxed its own gases and elements.", "search": "Each potential relaxed the guest from starts all over the crystal and within 2.8 Å of each vacancy, and shook the lowest forms. Forms with a neighbour of another element in the vacancy, and the guest at that neighbour's site, were also sought. r²SCAN screened the unlike low ones by single points, and relaxed the likeliest. A lower form can be missed, and the guest meets no other defect or guest. Twenty random cases were searched again, harder and from another seed but with the same potentials. They gave no lower interstitial, and one trap that was 0.04 eV lower. ", "definitions": "A solution energy is that of putting one guest atom in the crystal, in the lowest form found, and is positive where that costs energy. It's static unless it has the zero-point energies, of the guest and the gas alone. At a vacancy the guest may take the empty site or lie beside it, and the removed atom joins its own pure element (face-centred cubic Al; face-centred cubic Ni), so those energies are lower in a crystal that is poor in that element, and the sites are not for one equilibrium. A binding energy is that gained when an interstitial guest meets a vacancy that is already there. A solubility is the guests per host atom in equilibrium with 1 bar of each named gas, for an ideal gas and guests that don't meet. Above about −2 it only says how far the guest's activity must fall for the solution to be dilute, and any compound that the guest forms with the host would cap it. Values at a temperature count the guest's own harmonic vibrations and its equivalent places, but not the host's vibrations, expansion, melting or changes of phase, which can be worth a decade or two. A relaxation volume is the defect's swelling of the crystal at a fixed shape: the rise in the cell's pressure times its volume, over the bulk modulus for an even scaling of the perfect crystal. A free crystal's can differ much where the crystal is anisotropic or its atoms shift under pressure, and a small one even in sign. The strain energy is roughly what the even swelling would release, and hasn't been taken off.", "known_errors": "We found no sound measurement for this sort of guest and host, so these values are unchecked. In tests, a still finer mesh moved solution and binding energies by up to 0.07 eV (6%) in eight cases, harder datasets at 600 eV by up to 0.04 eV (1%) in six, and a self-consistent density moved five solution energies by up to 0.03 eV (1%). Seventeen metals' vacancies were within 3% of a second program's. The fine mesh's own correction can be 0.6 eV (20 to 60%), so the other methods, which borrow it, aren't wholly independent. The cell's size wasn't tested. Relaxation volumes come from the coarse mesh, and were up to 12% off for five interstitials, and probably about 20% for copper's vacancy, though one doubtful test gave 50%.", "doubts": ["With spin, r²SCAN makes this crystal ferromagnetic. These runs leave that out.", "Some of these results are doubtful; see the notes after them."], "host": {"name": "Ni₃Al", "structure": "Cu₃Au type", "space_group": "Pm-3m (221)", "r²SCAN lattice constants, Å": [3.523, 3.523, 3.523], "r²SCAN bulk modulus, under a uniform stretch with no relaxation, GPa": 203, "supercell": "108 sites, about 11 Å or more from their images", "formation energy, eV per atom": {"r²SCAN": -0.42, "r²SCAN+rVV10": -0.41, "PBEsol": -0.45, "RPBE": -0.42}, "r²SCAN mean Bader charges, e": {"Ni": -0.68, "Al": 2.03}}, "forms": {"as an interstitial": {"solution energy, eV": {"from I₂ gas": {"static": {"r²SCAN": 6.5, "r²SCAN+rVV10": 6.36, "PBEsol": 5.78, "RPBE": 6.07}, "with zero-point energies": {"r²SCAN": 6.52, "r²SCAN+rVV10": 6.38, "PBEsol": 5.81, "RPBE": 6.1}}, "from HI, leaving H₂": {"static": {"r²SCAN": 6.58, "r²SCAN+rVV10": 6.42, "PBEsol": 5.87, "RPBE": 6.11}, "with zero-point energies": {"r²SCAN": 6.6, "r²SCAN+rVV10": 6.45, "PBEsol": 5.89, "RPBE": 6.14}}}, "agreement": "r²SCAN, r²SCAN+rVV10, PBEsol and RPBE put the static solution energy from I₂ gas from 5.78 to 6.50 eV, a spread of 11% of r²SCAN's value.", "log₁₀ of the solubility in this form": {"under I₂": {"100 °C": {"r²SCAN": -91.9, "r²SCAN+rVV10": -90.0, "PBEsol": -82.3, "RPBE": -86.1}, "400 °C": {"r²SCAN": -52.5, "r²SCAN+rVV10": -51.4, "PBEsol": -47.2, "RPBE": -49.3}, "800 °C": {"r²SCAN": -34.2, "r²SCAN+rVV10": -33.5, "PBEsol": -30.8, "RPBE": -32.1}}, "under HI and H₂": {"100 °C": {"r²SCAN": -93.6, "r²SCAN+rVV10": -91.6, "PBEsol": -84.1, "RPBE": -87.3}, "400 °C": {"r²SCAN": -53.7, "r²SCAN+rVV10": -52.5, "PBEsol": -48.4, "RPBE": -50.1}, "800 °C": {"r²SCAN": -35.0, "r²SCAN+rVV10": -34.3, "PBEsol": -31.7, "RPBE": -32.8}}}, "r²SCAN's lowest form": {"form": "The guest is on a site of Al, 0.32 Å from its centre. Site with no atom of its own within 0.7 Å: Ni (2.8 Å from the guest). An atom of Al (4.5 Å from the guest) stands on a site of Ni. An atom of Ni (2.3 Å from the guest) lies off the sites, or shares one. An atom of Ni (3.5 Å from the guest) lies off the sites, or shares one.", "guest's nearest atoms' distances, Å": {"Ni": [2.3, 2.39, 2.41, 2.42, 2.46, 2.52, 2.53, 2.62, 2.62, 2.71, 2.96, 2.98]}, "guest's Bader charge, e": 0.07, "guest's Bader volume, Å³": 16.6, "quanta of the guest's vibrations, meV": [18, 19, 27], "relaxation volume, Å³": 31.6, "strain energy of the fixed cell, eV": 0.53, "atoms around the guest (x y z from it, Å)": "Ni -0.80 -2.15 -0.04; Ni 1.80 1.57 -0.01; Ni -0.10 1.55 1.85; Ni -0.09 1.54 -1.86; Ni -1.91 1.56 0.00; Ni 1.73 -0.31 1.81; Ni 1.72 -0.30 -1.83; Ni -1.90 -0.38 -1.76; Ni -1.91 -0.40 1.75; Ni 1.69 -2.12 -0.02; Ni 0.05 -2.17 2.01; Ni 0.04 -2.14 -2.07; Al -0.07 3.30 0.00; Al 3.49 -0.31 -0.01"}, "other low forms": [{"static energy over that form, eV": {"r²SCAN": 0.02, "r²SCAN+rVV10": 0.02, "PBEsol": 0.05, "RPBE": 0.01}, "in r²SCAN": {"form": "The guest is on a site of Al, 0.32 Å from its centre. Site with no atom of its own within 0.7 Å: Ni (2.8 Å from the guest). An atom of Al (4.5 Å from the guest) stands on a site of Ni. An atom of Ni (2.3 Å from the guest) lies off the sites, or shares one. An atom of Ni (3.5 Å from the guest) lies off the sites, or shares one.", "guest's nearest atoms' distances, Å": {"Ni": [2.28, 2.39, 2.41, 2.42, 2.46, 2.52, 2.53, 2.62, 2.66, 2.72, 2.93]}, "guest's Bader charge, e": 0.07, "guest's Bader volume, Å³": 16.7, "quanta of the guest's vibrations, meV": [18, 19, 27], "relaxation volume, Å³": 31.5, "strain energy of the fixed cell, eV": 0.53, "atoms around the guest (x y z from it, Å)": "Ni 0.09 -0.80 2.13; Ni 0.00 1.81 -1.56; Ni -1.86 -0.09 -1.53; Ni 1.85 -0.08 -1.55; Ni 0.00 -1.91 -1.55; Ni -1.81 1.72 0.32; Ni 1.82 1.74 0.30; Ni -1.76 -1.91 0.38; Ni 1.82 -1.90 0.35; Ni 0.00 1.68 2.14; Ni -1.99 0.00 2.14; Ni 2.13 0.03 2.12; Al -0.01 -0.06 -3.28; Ni 0.06 -2.83 2.05; Al -0.01 3.48 0.32"}}, {"static energy over that form, eV": {"r²SCAN": 0.07, "r²SCAN+rVV10": 0.06, "PBEsol": 0.06, "RPBE": 0.05}, "in r²SCAN": {"form": "The guest is on a site of Al, 0.04 Å from its centre. Site with no atom of its own within 0.7 Å: Ni (4.3 Å from the guest). An atom of Al (4.4 Å from the guest) stands on a site of Ni. An atom of Ni (4.0 Å from the guest) lies off the sites, or shares one. An atom of Ni (4.9 Å from the guest) lies off the sites, or shares one.", "guest's nearest atoms' distances, Å": {"Ni": [2.43, 2.51, 2.53, 2.54, 2.55, 2.56, 2.56, 2.57, 2.6, 2.63, 2.64, 2.67]}, "guest's Bader charge, e": 0.03, "guest's Bader volume, Å³": 17.0, "quanta of the guest's vibrations, meV": [16, 17, 20], "relaxation volume, Å³": 30.7, "strain energy of the fixed cell, eV": 0.5, "atoms around the guest (x y z from it, Å)": "Ni -0.16 -1.55 1.86; Ni 1.77 -0.01 -1.78; Ni 1.77 1.81 0.03; Ni -0.03 -1.78 -1.81; Ni -0.03 1.81 -1.79; Ni -1.83 1.79 0.02; Ni -1.83 0.00 -1.78; Ni -0.04 1.80 1.84; Ni -1.88 -1.80 0.02; Ni 1.87 0.01 1.85; Ni 1.84 -1.90 0.10; Ni -1.91 0.04 1.86"}}]}, "at the Al vacancy": {"lone vacancy's formation energy, eV": {"r²SCAN": 3.87, "r²SCAN+rVV10": 3.95, "PBEsol": 4.01, "RPBE": 3.52}, "solution energy, with the making of the vacancy, eV": {"from I₂ gas": {"static": {"r²SCAN": 3.87, "r²SCAN+rVV10": 3.59, "PBEsol": 3.08, "RPBE": 3.83}, "with zero-point energies": {"r²SCAN": 3.89, "r²SCAN+rVV10": 3.61, "PBEsol": 3.1, "RPBE": 3.85}}, "from HI, leaving H₂": {"static": {"r²SCAN": 3.94, "r²SCAN+rVV10": 3.66, "PBEsol": 3.17, "RPBE": 3.87}, "with zero-point energies": {"r²SCAN": 3.96, "r²SCAN+rVV10": 3.68, "PBEsol": 3.18, "RPBE": 3.89}}}, "binding energy, eV": {"static": {"r²SCAN": 6.5, "r²SCAN+rVV10": 6.71, "PBEsol": 6.71, "RPBE": 5.77}, "with zero-point energies": {"r²SCAN": 6.5, "r²SCAN+rVV10": 6.72, "PBEsol": 6.71, "RPBE": 5.77}}, "agreement": "r²SCAN, r²SCAN+rVV10, PBEsol and RPBE put the static binding energy from 5.77 to 6.71 eV, a spread of 14% of r²SCAN's value.", "log₁₀ of the vacancies per host atom that would trap half of the guests": {"100 °C": {"r²SCAN": -86.7, "r²SCAN+rVV10": -89.6, "PBEsol": -89.6, "RPBE": -76.7}, "400 °C": {"r²SCAN": -47.4, "r²SCAN+rVV10": -49.1, "PBEsol": -49.1, "RPBE": -41.9}, "800 °C": {"r²SCAN": -29.2, "r²SCAN+rVV10": -30.3, "PBEsol": -30.3, "RPBE": -25.8}}, "in r²SCAN": {"form": "The guest is on a site of Al, 0.0 Å from its centre.", "guest's nearest atoms' distances, Å": {"Ni": [2.56, 2.56, 2.56, 2.56, 2.56, 2.56, 2.56, 2.56, 2.56, 2.56, 2.56, 2.56]}, "guest's Bader charge, e": 0.03, "guest's Bader volume, Å³": 17.0, "quanta of the guest's vibrations, meV": [18, 18, 18], "relaxation volume, Å³": 8.5, "strain energy of the fixed cell, eV": 0.04, "atoms around the guest (x y z from it, Å)": "Ni 1.81 1.81 0.00; Ni -1.81 1.81 0.00; Ni 1.81 -1.81 0.00; Ni -1.81 -1.81 0.00; Ni 1.81 0.00 1.81; Ni -1.81 0.00 1.81; Ni 0.00 1.81 1.81; Ni 0.00 -1.81 1.81; Ni 1.81 0.00 -1.81; Ni -1.81 0.00 -1.81; Ni 0.00 1.81 -1.81; Ni 0.00 -1.81 -1.81"}}, "at the Ni vacancy": {"lone vacancy's formation energy, eV": {"r²SCAN": 1.69, "r²SCAN+rVV10": 1.77, "PBEsol": 1.75, "RPBE": 1.5}, "solution energy, with the making of the vacancy, eV": {"from I₂ gas": {"static": {"r²SCAN": 3.06, "r²SCAN+rVV10": 2.81, "PBEsol": 2.38, "RPBE": 3.07}, "with zero-point energies": {"r²SCAN": 3.08, "r²SCAN+rVV10": 2.84, "PBEsol": 2.4, "RPBE": 3.09}}, "from HI, leaving H₂": {"static": {"r²SCAN": 3.14, "r²SCAN+rVV10": 2.88, "PBEsol": 2.47, "RPBE": 3.11}, "with zero-point energies": {"r²SCAN": 3.16, "r²SCAN+rVV10": 2.9, "PBEsol": 2.49, "RPBE": 3.13}}}, "binding energy, eV": {"static": {"r²SCAN": 5.13, "r²SCAN+rVV10": 5.32, "PBEsol": 5.14, "RPBE": 4.5}, "with zero-point energies": {"r²SCAN": 5.14, "r²SCAN+rVV10": 5.32, "PBEsol": 5.15, "RPBE": 4.51}}, "agreement": "r²SCAN, r²SCAN+rVV10, PBEsol and RPBE put the static binding energy from 4.50 to 5.32 eV, a spread of 16% of r²SCAN's value.", "log₁₀ of the vacancies per host atom that would trap half of the guests": {"100 °C": {"r²SCAN": -68.8, "r²SCAN+rVV10": -71.2, "PBEsol": -69.0, "RPBE": -60.2}, "400 °C": {"r²SCAN": -37.8, "r²SCAN+rVV10": -39.1, "PBEsol": -37.9, "RPBE": -33.0}, "800 °C": {"r²SCAN": -23.4, "r²SCAN+rVV10": -24.2, "PBEsol": -23.4, "RPBE": -20.4}}, "in r²SCAN": {"form": "The guest is on a site of Al, 0.18 Å from its centre. An atom of Al (2.8 Å from the guest) stands on a site of Ni.", "guest's nearest atoms' distances, Å": {"Ni": [2.44, 2.5, 2.5, 2.5, 2.5, 2.58, 2.58, 2.61, 2.61, 2.61, 2.61], "Al": [2.77]}, "guest's Bader charge, e": -0.08, "guest's Bader volume, Å³": 17.4, "quanta of the guest's vibrations, meV": [18, 18, 21], "relaxation volume, Å³": 12.6, "strain energy of the fixed cell, eV": 0.09, "atoms around the guest (x y z from it, Å)": "Ni 1.73 1.73 0.00; Ni 1.70 -0.13 1.83; Ni -0.13 1.70 1.83; Ni 1.70 -0.13 -1.83; Ni -0.13 1.70 -1.83; Ni 1.71 -1.94 0.00; Ni -1.94 1.71 0.00; Ni -0.12 -1.94 1.75; Ni -1.94 -0.12 1.75; Ni -0.12 -1.94 -1.75; Ni -1.94 -0.12 -1.75; Al -1.96 -1.96 0.00; Al 3.44 -0.12 0.00; Al -0.12 3.44 0.00"}}}, "notes_on_the_results": {"doubts": ["In the lowest interstitial at least one of the host's atoms has left its own site, which may take a high barrier. The values assume that such an atom stays near, though it may go off altogether and leave the guest with a vacancy. By the quicker settings, the guest in the undisturbed crystal lies about 1.2 eV higher, and would have a higher solution energy, a stronger binding to vacancies and perhaps a lower barrier, by up to that much.", "The fixed cell holds 0.53 eV of strain with the lowest interstitial, and in a larger one its energy would probably be lower by half of that or more."]}, "run_times": ["a perfect crystal, relaxed in r²SCAN in VASP, 4 runs (1 to 4 atoms): 50 to 210 s each on 32 vCPUs (AMD EPYC, Intel Xeon).", "a perfect crystal, relaxed in PBEsol in VASP, 3 runs (1 to 4 atoms): 27 to 46 s each on 32 vCPUs (AMD EPYC, Intel Xeon).", "a perfect crystal, relaxed in RPBE in VASP, 3 runs (1 to 4 atoms): 27 to 111 s each on 32 vCPUs (AMD EPYC, Intel Xeon).", "a perfect crystal, relaxed in r²SCAN+rVV10 in VASP, 3 runs (1 to 4 atoms): 52 to 128 s each on 32 vCPUs (AMD EPYC, Intel Xeon).", "a reference gas, relaxed in r²SCAN in VASP, with its vibrations, 3 runs (2 atoms): 191 to 381 s each on 16 vCPUs (AMD EPYC, Intel Xeon).", "a reference gas, relaxed in PBEsol in VASP, with its vibrations, 3 runs (2 atoms): 65 to 195 s each on 16 vCPUs (AMD EPYC).", "a reference gas, relaxed in RPBE in VASP, with its vibrations, 3 runs (2 atoms): 65 to 102 s each on 16 vCPUs (AMD EPYC).", "a reference gas, relaxed in r²SCAN+rVV10 in VASP, with its vibrations, 3 runs (2 atoms): 435 to 550 s each on 16 vCPUs (AMD EPYC, Intel Xeon).", "single points in r²SCAN and r²SCAN+rVV10 in VASP, with Bader charges by critic2, and r²SCAN's levels on the fine mesh, 11 runs (107 to 109 atoms): 1,655 to 8,297 s each on 32 vCPUs (AMD EPYC, Intel Xeon).", "a PBEsol single point in VASP, on the coarse mesh, 11 runs (107 to 109 atoms): 459 to 1,444 s each on 16 vCPUs (AMD EPYC, Intel Xeon).", "a RPBE single point in VASP, on the coarse mesh, 11 runs (107 to 109 atoms): 549 to 1,265 s each on 16 vCPUs (AMD EPYC, Intel Xeon).", "a search for forms and paths with the learned potential PET-MAD-S 1.6, which only proposes structures (109 atoms): 1,564 s on 8 vCPUs (Intel Xeon).", "a search for forms and paths with the learned potential PET-OMat-S 1.0, which only proposes structures (109 atoms): 964 s on 8 vCPUs (Intel Xeon).", "the choice of the next runs, with any further paths from the learned potential PET-MAD-S 1.6, 11 runs: 3 to 10 s each on 4 vCPUs (AMD EPYC, Intel Xeon).", "a r²SCAN single point in VASP, to screen a proposed structure, 80 runs (107 to 109 atoms): 612 to 2,239 s each on 16 vCPUs (AMD EPYC, Intel Xeon).", "a r²SCAN relaxation in VASP, with the guest's force constants, 13 runs (108 to 109 atoms): 1,440 to 2,965 s each on 32 vCPUs (AMD EPYC, Intel Xeon).", "a r²SCAN search for a saddle in VASP, with the guest's force constants and a descent to its ends, 3 runs (109 atoms): 2,740 to 4,820 s each on 32 vCPUs (AMD EPYC, Intel Xeon).", "PBEsol single points in VASP, with and without spin, 4 runs (108 to 109 atoms): 1,694 to 2,737 s each on 16 vCPUs (AMD EPYC).", "a search for single sites' forms with the learned potential PET-MAD-S 1.6, which only proposes structures, 2 runs (107 atoms): 252 to 267 s each on 4 vCPUs (AMD EPYC).", "a search for single sites' forms with the learned potential PET-OMat-S 1.0, which only proposes structures, 2 runs (107 atoms): 87 to 129 s each on 4 vCPUs (AMD EPYC).", "a r²SCAN relaxation in VASP, 3 runs (107 atoms): 808 to 8,146 s each on 32 vCPUs (AMD EPYC, Intel Xeon).", "a search for the guest's forms at a vacancy with the learned potential PET-MAD-S 1.6, which only proposes structures, 4 runs (108 atoms): 127 to 330 s each on 8 vCPUs (AMD EPYC, Intel Xeon).", "a search for the guest's forms at a vacancy with the learned potential PET-OMat-S 1.0, which only proposes structures, 2 runs (108 atoms): 87 to 93 s each on 8 vCPUs (AMD EPYC, Intel Xeon)."]}